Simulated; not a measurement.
{"property": "energy of a planar fault in a random alloy", "host": "W", "host_structure": "bcc", "alloy": "W(1−x)Ta(x) at x = 0.25", "fault": "midpoint of the slip by 1/2[1 -1 1] on (1 1 0)", "series": ["The midpoint of the slip by 1/2[1 -1 1] on (1 1 0) in bcc W(1−x)Ta(x)"], "definition": "The energy is the excess over the same cell before it slips, for each unit of area. The midpoint lies at or near the top of the slip's barrier. It's the mean over six planes, each slipped in turn, with no atoms changing places, and so with no segregation. The alloy is taken as random, in the host's structure, and needn't be stable so.", "method": "r²SCAN, with plane waves and PAW, in a leaning periodic cell of 72 atoms with no vacuum, and one fault in its 14 Å. The cell is a special quasirandom one of our own making, with as many guests in each plane, annealed so that their pairs, and the changes in those on slipping, are near a random alloy's. Its volume and atoms were relaxed. After each slip the atoms and the cell's height relaxed again, with each atomic plane's centre held sideways. The plane waves faded out smoothly about a cutoff of 330 eV, with Gaussian smearing of 0.2 eV, and energies are taken to zero width. It was relaxed on 3×3×2 k-points, and its energy is on 6×5×4. The DFT code's search for lower electronic states ran on each final structure, on the coarser mesh, and included magnetic ones. PBEsol and RPBE repeated every slip as single points on r²SCAN's structures, at 330 and 330 eV. The structures were scaled by 0.995 for PBEsol and 1.009 for RPBE, which brings the pure host to that functional's own volume. There is no spin–orbit coupling, and no vibration or temperature. r²SCAN took 3 such cells, from different seeds, and the energy is their mean. The other methods took the first alone, and add r²SCAN's change from that to the mean. The details below are the first's.", "known_errors": "The energy of slip hasn't been checked against measurements. Denser k-meshes moved three metallic alloys' energies by about 2 mJ/m² or less, which is up to a third of a small one. Six pure metals in this short cell were within 3 mJ/m² of their own records, which is 16% for Ag. Dilute cells from different seeds can be alike, and then understate the error. ", "fault_energy_mJ_per_m2": {"r2SCAN": 1848, "PBEsol": 1805, "RPBE": 1651}, "agreement": "The methods agree on the sign. They span 197, or 11% of their mean size.", "by_cell_r2SCAN_mJ_per_m2": [1847, 1850, 1847], "by_slip_mJ_per_m2": {"r2SCAN": [1842, 1845, 1851, 1850, 1857, 1835], "PBEsol": [1800, 1803, 1810, 1805, 1812, 1794], "RPBE": [1647, 1648, 1654, 1651, 1660, 1640]}, "standard_deviation_of_single_slips_r2SCAN_mJ_per_m2": 7.7, "at_the_fault_r2SCAN": {"on_the_coarser_mesh_mJ_per_m2": 1844, "expansion_along_the_normal_ang": 0.19, "bonds_across_a_plane": {"Ta–Ta": {"count": 1.5, "mean_ang": 2.814}, "Ta–W": {"count": 9.0, "mean_ang": 2.801}, "W–W": {"count": 13.5, "mean_ang": 2.805}}}, "before_the_slip_r2SCAN": {"a_ang": 3.197, "a_over_the_host's": 1.0088, "bonds_in_the_cell": {"Ta–Ta": {"count": 17.0, "mean_ang": 2.804}, "Ta–W": {"count": 110.0, "mean_ang": 2.779}, "W–W": {"count": 161.0, "mean_ang": 2.758}}, "mean_bader_charges_e": {"W": -0.21, "Ta": 0.64}, "cell_ang": [[7.383, -5.221, 0.0], [1.846, 10.441, 0.0], [0.0, 0.0, 13.563]], "atoms_ang": ["W 0.886 1.319 1.113", "W 7.383 -1.312 1.125", "Ta 3.683 1.300 1.115", "W 2.763 3.928 1.101", "W 6.467 1.297 1.128", "W 5.531 3.926 1.117", "W 1.838 6.501 1.140", "Ta 8.293 3.924 1.154", "W 4.624 6.512 1.137", "Ta 1.874 -1.296 1.151", "W 5.537 -3.895 1.138", "W 4.654 -1.318 1.143", "W 0.002 0.004 3.405", "W 6.441 -2.617 3.385", "W 2.770 -0.025 3.404", "Ta 1.827 2.612 3.390", "W 5.552 -0.016 3.386", "Ta 4.659 2.610 3.385", "W 0.902 5.239 3.371", "W 7.401 2.600 3.401", "Ta 3.678 5.232 3.375", "W 2.756 7.832 3.413", "W 6.479 5.226 3.397", "W 3.704 -2.603 3.386", "W 0.899 1.279 5.667", "Ta 7.388 -1.303 5.648", "Ta 3.674 1.279 5.649", "W 2.780 3.930 5.675", "W 6.468 1.310 5.646", "W 5.552 3.907 5.639", "W 1.834 6.528 5.649", "W 8.311 3.923 5.641", "Ta 4.629 6.538 5.661", "W 1.837 -1.294 5.648", "W 5.567 -3.898 5.639", "W 4.610 -1.325 5.655", "W 0.015 0.003 7.909", "W 6.458 -2.622 7.923", "W 2.767 0.004 7.916", "W 1.825 2.611 7.910", "W 5.554 -0.006 7.902", "Ta 4.603 2.621 7.932", "W 0.926 5.200 7.921", "Ta 7.414 2.597 7.913", "W 3.661 5.228 7.933", "W 2.786 7.830 7.877", "Ta 6.453 5.238 7.897", "W 3.687 -2.593 7.906", "W 0.915 1.331 10.171", "W 7.403 -1.315 10.177", "W 3.672 1.318 10.187", "W 2.767 3.895 10.175", "W 6.427 1.286 10.176", "W 5.537 3.915 10.197", "Ta 1.831 6.517 10.165", "W 8.294 3.957 10.163", "W 4.630 6.499 10.162", "Ta 1.834 -1.296 10.161", "W 5.549 -3.915 10.181", "Ta 4.641 -1.304 10.152", "W -0.001 0.031 12.428", "W 6.470 -2.613 12.423", "W 2.777 0.030 12.413", "W 1.842 2.617 12.435", "W 5.545 0.002 12.442", "W 4.600 2.629 12.417", "W 0.916 5.184 12.440", "Ta 7.355 2.601 12.420", "W 3.689 5.202 12.429", "Ta 2.752 7.822 12.456", "W 6.462 5.219 12.443", "Ta 3.703 -2.624 12.451"]}, "run_times": ["r²SCAN relaxation of the perfect crystal, in the DFT code (1 atoms): 11 s on 8 vCPUs (AMD EPYC).", "r²SCAN relaxation and single point of the perfect alloy, in the DFT code, 3 runs (72 atoms): 661 to 859 s each on 16 vCPUs (AMD EPYC, Intel Xeon).", "r²SCAN relaxation and single point of the alloy, slipped on one plane, in the DFT code, 18 runs (72 atoms): 592 to 1,755 s each on 16 vCPUs (AMD EPYC, Intel Xeon).", "PBEsol search for the perfect crystal's volume, in the DFT code (1 atoms): 5 s on 8 vCPUs (AMD EPYC).", "PBEsol single points on r²SCAN's structures, in the DFT code, 7 runs (72 atoms): 284 to 847 s each on 16 vCPUs (AMD EPYC, AMD EPYC 9755, Intel Xeon, Intel Xeon Platinum 8488C).", "RPBE search for the perfect crystal's volume, in the DFT code (1 atoms): 5 s on 8 vCPUs (AMD EPYC).", "RPBE single points on r²SCAN's structures, in the DFT code, 7 runs (72 atoms): 285 to 605 s each on 16 vCPUs (AMD EPYC, AMD EPYC 9755, Intel Xeon)."]}